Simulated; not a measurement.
{"material": "Fm-3m NaCl(100) on Fm-3m BaS(100)", "family": "junctions of semiconductors and insulators", "design": {"substrate": "BaS", "film": "NaCl", "fit": 1}, "method": "One abrupt interface between two stoichiometric slabs in vacuum, at 0 K, with the film strained to the substrate. Indices are on the axes of each space group's standard setting. Each crystal was relaxed beforehand in r²SCAN+rVV10 in VASP. The learned potential PET-MAD ranked its faces and endings, and with D3 chose the arrangement, and but for magnetic metals and some other magnets set the film's thinning and inner displacements and each slab's far face, which DFT holds as they are. r²SCAN+rVV10 in our DFT code (PAW, 480 eV, dipole correction) relaxed up to 6 Å on each side of the interface, and the same atoms of each slab alone, for up to three pairs of endings. The values are those of the pair with the highest work of separation less the cost of its two cuts, which is the potential's less what the bare slabs gain in DFT. Band edges are those of the unstrained bulk crystals in HSE06, plus any spin–orbit shift from r²SCAN in VASP, lined up by the atoms' potentials in each slab's middle, and followed to the interface along any field there.", "check_against_measurements": {"summary": "The valence offsets were compared with published measurements on 103 pairs, whatever face was measured, and the conduction offsets on 40, many of them derived from measured gaps. They were 0.91 and 0.93 eV off (root mean square). Half of the valence offsets were within 0.38 eV, but 19 missed by over 1 eV, and the worst by 3.9 eV. Sorted afterwards, those with a face that is said to be made neutral by a partly filled plane, or with a warning of a field, did no better than predicting no change, and those with a gap of over 6 eV were about 1.2 eV off. The work and the dipole are unchecked. About a fifth of the library was added after this comparison: most of its magnets, ordered alloys and semimetals, every crystal of over 24 atoms, and those with Pr, Nd or a noble gas.", "properties": {"valence offset": {"bar": "missed, with a mean error in a change of 0.92 eV, against a bar of 0.35 and 1.76 for predicting no change", "least_change_taken_as_resolved": "0.95 eV"}, "conduction offset": {"bar": "missed, with a mean error in a change of 0.70 eV, against a bar of 0.35 and 1.42 for predicting no change", "least_change_taken_as_resolved": "0.95 eV"}}}, "known_limit": "Our DFT code often warns that a k-mesh, which is shifted off Γ, lacks the crystal's symmetry. For 107 bulk crystals with that warning, the HSE06 gaps were within 0.1 eV of VASP's. Its effect on the slabs is untested.", "warnings": ["Nothing tests how far the two crystals would react in time, or whether this interface could be grown. Other faces, endings or oxygen contents can give very different values."], "substrate": {"formula": "BaS", "space_group": "Fm-3m", "lattice_lengths_A": [6.388, 6.388, 6.388], "face": "(100)", "cells_in_the_ending": 1, "outer_planes_before_relaxing": "BaS, BaS at 3.2 Å", "on_the_relaxed_bare_face": "each element's outermost atom lies at a depth of 0.0 Å for Ba and 0.0 Å for S", "hse06_gap_eV": 3.07, "r2scan_rvv10_gap_without_spin_orbit_coupling_eV": 2.5, "spin_orbit_coupling_included": true, "bare_ionisation_energy_eV": 4.93, "bare_electron_affinity_eV": 1.86}, "film": {"formula": "NaCl", "space_group": "Fm-3m", "lattice_lengths_A": [5.551, 5.551, 5.551], "face": "(100)", "cells_in_the_ending": 1, "outer_planes_before_relaxing": "NaCl, NaCl at 2.8 Å", "on_the_relaxed_bare_face": "each element's outermost atom lies at a depth of 0.0 Å for Cl and 0.1 Å for Na", "note": "The lattice lengths are the unstrained crystal's, and the bare levels the strained film's.", "hse06_gap_eV": 6.69, "r2scan_rvv10_gap_without_spin_orbit_coupling_eV": 6.02, "spin_orbit_coupling_included": false, "bare_ionisation_energy_eV": 7.54, "bare_electron_affinity_eV": 0.86}, "fit": "5 cells of NaCl(100) on 4 of BaS(100), with [031] along [011], in 81.6 Å² and 118 atoms; the film is strained by +2.9% and +2.9% in the plane and −1.0% along its normal", "values": {"valence_offset_eV": -2.51, "conduction_offset_eV": 1.11, "work_of_separation_J_per_m2": 0.29, "shortest_distance_across_A": 3.02, "interface_dipole_eV": 0.1, "alignment": "straddling (type I), with the lower conduction edge in BaS and the higher valence edge in BaS"}, "standard_errors": {}, "definitions": {"valence_offset_eV": "The film's valence edge less the substrate's.", "conduction_offset_eV": "The film's conduction edge less the substrate's.", "work_of_separation_J_per_m2": "The energy to part the interface into two relaxed slabs, with the film still strained.", "shortest_distance_across_A": "The shortest distance between an atom of the substrate and one of the film.", "interface_dipole_eV": "How far joining raises the film's levels against the substrate's, from where a common vacuum level puts them."}, "search": ["the learned potential PET-MAD, with D3's dispersion, relaxed 32 placings, and has a work of separation of 0.39 J/m² for this one", "BaS ends, before relaxing and in one cell of its face, in BaS, BaS at 3.2 Å", "NaCl ends, before relaxing and in one cell of its face, in NaCl, NaCl at 2.8 Å"], "other_endings": [], "bonding": "shortest distance across 3.02 Å (Na–S, the film's atom first); contacts within 1.17 times their covalent radii and 0.7 Å of both atoms' shortest: Na–S 4.9 per nm² at 3.02 Å, Cl–Ba 6.1 per nm² at 3.18–3.53 Å, Na–Ba 1.2 per nm² at 3.45 Å", "structure": {"cell_A": [[9.034, 0.0, 0.0], [0.0, 9.034, 0.0], [0.0, 0.0, 50.4]], "symbols": "Ba S Ba S Ba S Ba S Ba S Ba S Ba S Ba S Ba S Ba S Ba S Ba S Ba S Ba S Ba S Ba S Ba S Ba S Ba S Ba S Ba S Ba S Ba S Ba S Na Cl Na Cl Na Cl Na Cl Na Cl Na Cl Na Cl Na Cl Na Cl Na Cl Na Cl Na Cl Na Cl Na Cl Na Cl Na Cl Na Cl Na Cl Na Cl Na Cl Na Cl Na Cl Na Cl Na Cl Na Cl Na Cl Na Cl Na Cl Na Cl Na Cl Na Cl Na Cl Na Cl Na Cl Na Cl", "substrate_atoms": 48, "positions_from_the_learned_potential_A": [[2.26, 2.26, 7.45], [0.0, 0.0, 7.45], [0.0, 0.0, 10.59], [2.26, 2.26, 10.58], [2.26, 2.26, 13.8], [0.0, 0.0, 13.8], [0.0, 0.0, 16.99], [2.26, 2.26, 16.99], [2.25, 2.25, 20.21], [9.03, 9.03, 20.21], [9.03, 9.03, 23.48], [2.24, 2.17, 23.32], [2.26, 6.78, 7.45], [0.0, 4.52, 7.45], [0.0, 4.52, 10.59], [2.26, 6.78, 10.58], [2.26, 6.78, 13.8], [-0.0, 4.52, 13.8], [-0.0, 4.52, 16.99], [2.26, 6.78, 16.99], [2.26, 6.77, 20.21], [9.03, 4.52, 20.23], [9.03, 4.52, 23.36], [2.34, 6.75, 23.32], [6.78, 2.26, 7.45], [4.52, 0.0, 7.45], [4.52, 0.0, 10.59], [6.78, 2.26, 10.58], [6.78, 2.26, 13.8], [4.52, -0.0, 13.8], [4.52, -0.0, 16.99], [6.78, 2.26, 16.99], [6.77, 2.26, 20.21], [4.52, 9.03, 20.1], [4.52, 9.03, 23.21], [6.69, 2.27, 23.32], [6.78, 6.78, 7.45], [4.52, 4.52, 7.45], [4.52, 4.52, 10.59], [6.78, 6.78, 10.58], [6.78, 6.78, 13.8], [4.52, 4.52, 13.8], [4.52, 4.52, 16.99], [6.78, 6.78, 16.99], [6.78, 6.78, 20.21], [4.52, 4.51, 20.21], [4.52, 4.5, 23.48], [6.79, 6.85, 23.32], [5.41, 2.69, 42.85], [6.31, 5.39, 42.95], [6.32, 5.4, 40.17], [9.02, 4.49, 40.14], [7.21, 8.11, 37.4], [6.31, 5.4, 37.4], [6.31, 5.4, 34.65], [3.6, 6.3, 34.65], [7.21, 8.11, 31.9], [6.31, 5.4, 31.9], [6.23, 5.33, 29.18], [7.13, 8.06, 29.06], [6.88, 7.58, 26.3], [6.31, 4.98, 26.37], [7.21, 8.11, 42.85], [8.12, 1.78, 42.95], [8.13, 1.79, 40.17], [1.79, 0.88, 40.14], [9.02, 4.49, 37.4], [8.11, 1.78, 37.4], [8.11, 1.78, 34.65], [5.4, 2.69, 34.65], [9.02, 4.49, 31.9], [8.11, 1.78, 31.9], [8.18, 1.7, 29.18], [9.01, 4.49, 29.29], [9.02, 4.48, 26.78], [8.54, 1.77, 26.38], [1.79, 0.88, 42.85], [2.7, 3.59, 42.95], [2.71, 3.6, 40.17], [5.4, 2.68, 40.14], [3.6, 6.3, 37.4], [2.69, 3.59, 37.4], [2.69, 3.59, 34.65], [9.02, 4.49, 34.65], [3.6, 6.3, 31.9], [2.69, 3.59, 31.9], [2.78, 3.66, 29.18], [3.55, 6.38, 29.06], [3.06, 6.65, 26.28], [2.7, 4.01, 26.38], [3.6, 6.3, 42.85], [4.5, 9.01, 42.95], [4.51, 9.02, 40.17], [7.21, 8.1, 40.14], [5.4, 2.69, 37.4], [4.5, 9.01, 37.4], [4.5, 9.01, 34.65], [1.79, 0.88, 34.65], [5.4, 2.69, 31.9], [4.5, 9.01, 31.9], [4.5, 9.01, 29.22], [5.45, 2.61, 29.06], [5.95, 2.35, 26.29], [4.51, 9.02, 26.35], [9.02, 4.49, 42.85], [0.89, 7.2, 42.95], [0.9, 7.21, 40.17], [3.6, 6.3, 40.14], [1.79, 0.88, 37.4], [0.88, 7.2, 37.4], [0.88, 7.2, 34.65], [7.21, 8.11, 34.65], [1.79, 0.88, 31.9], [0.88, 7.2, 31.9], [0.83, 7.28, 29.17], [1.87, 0.92, 29.06], [2.14, 1.43, 26.29], [0.47, 7.18, 26.37]], "relaxed_positions_A": [[2.26, 2.26, 7.45], [0.0, 0.0, 7.45], [0.0, 0.0, 10.59], [2.26, 2.26, 10.58], [2.26, 2.26, 13.8], [0.0, 0.0, 13.8], [0.0, 0.0, 16.99], [2.26, 2.26, 16.99], [2.25, 2.25, 20.19], [9.03, 9.03, 20.22], [9.03, 9.03, 23.44], [2.24, 2.17, 23.33], [2.26, 6.78, 7.45], [0.0, 4.52, 7.45], [0.0, 4.52, 10.59], [2.26, 6.78, 10.58], [2.26, 6.78, 13.8], [0.0, 4.52, 13.8], [0.0, 4.52, 16.99], [2.26, 6.78, 16.99], [2.26, 6.77, 20.19], [9.03, 4.51, 20.24], [9.03, 4.52, 23.36], [2.34, 6.75, 23.33], [6.78, 2.26, 7.45], [4.52, 0.0, 7.45], [4.52, 0.0, 10.59], [6.78, 2.26, 10.58], [6.78, 2.26, 13.8], [4.52, 0.0, 13.8], [4.52, 0.0, 16.99], [6.78, 2.26, 16.99], [6.77, 2.26, 20.19], [4.52, 9.03, 20.11], [4.51, 9.03, 23.2], [6.69, 2.27, 23.33], [6.78, 6.78, 7.45], [4.52, 4.52, 7.45], [4.52, 4.52, 10.59], [6.78, 6.78, 10.58], [6.78, 6.78, 13.8], [4.52, 4.52, 13.8], [4.52, 4.52, 16.99], [6.78, 6.78, 16.99], [6.78, 6.77, 20.19], [4.52, 4.51, 20.22], [4.52, 4.51, 23.44], [6.79, 6.85, 23.33], [5.41, 2.68, 42.89], [6.32, 5.39, 42.99], [6.33, 5.4, 40.21], [9.02, 4.49, 40.18], [7.22, 8.11, 37.44], [6.31, 5.4, 37.44], [6.31, 5.4, 34.69], [3.6, 6.3, 34.69], [7.22, 8.11, 31.94], [6.31, 5.4, 31.94], [6.23, 5.34, 29.17], [7.14, 8.06, 29.12], [6.89, 7.58, 26.26], [6.31, 4.99, 26.42], [7.22, 8.1, 42.89], [8.12, 1.78, 42.99], [8.13, 1.79, 40.21], [1.8, 0.88, 40.18], [9.02, 4.49, 37.44], [8.12, 1.78, 37.44], [8.12, 1.78, 34.69], [5.41, 2.69, 34.69], [9.02, 4.49, 31.94], [8.12, 1.78, 31.94], [8.18, 1.7, 29.18], [9.02, 4.49, 29.33], [9.02, 4.48, 26.8], [8.53, 1.77, 26.42], [1.8, 0.88, 42.89], [2.7, 3.59, 42.99], [2.71, 3.59, 40.21], [5.41, 2.68, 40.18], [3.6, 6.3, 37.44], [2.7, 3.59, 37.44], [2.7, 3.59, 34.69], [9.02, 4.49, 34.69], [3.6, 6.3, 31.94], [2.7, 3.59, 31.94], [2.78, 3.65, 29.18], [3.56, 6.38, 29.12], [3.07, 6.63, 26.25], [2.7, 4.0, 26.42], [3.61, 6.3, 42.89], [4.51, 9.01, 42.99], [4.52, 9.01, 40.21], [7.22, 8.1, 40.18], [5.41, 2.69, 37.44], [4.51, 9.01, 37.44], [4.51, 9.01, 34.69], [1.8, 0.88, 34.69], [5.41, 2.69, 31.94], [4.51, 9.01, 31.94], [4.51, 9.01, 29.21], [5.46, 2.61, 29.12], [5.94, 2.36, 26.25], [4.51, 9.02, 26.37], [9.03, 4.49, 42.89], [0.9, 7.2, 42.99], [0.91, 7.21, 40.21], [3.6, 6.3, 40.18], [1.8, 0.88, 37.44], [0.89, 7.2, 37.44], [0.89, 7.2, 34.69], [7.22, 8.11, 34.69], [1.8, 0.88, 31.94], [0.89, 7.2, 31.94], [0.83, 7.28, 29.17], [1.87, 0.93, 29.12], [2.13, 1.42, 26.26], [0.48, 7.19, 26.41]], "largest_force_eV_per_A": 0.055}, "run_times": ["structure search with the learned potential PET-MAD and D3 (118 atoms): 156 s on 16 vCPUs (AMD EPYC).", "r²SCAN+rVV10 potentials and edges of a bulk crystal in our DFT code, 2 runs (2 atoms): 4 to 5 s each on 16 vCPUs (AMD EPYC).", "HSE06 band edges of a bulk crystal in our DFT code, 2 runs (2 atoms): 5 to 8 s each on 16 vCPUs (AMD EPYC, Intel Xeon).", "r²SCAN+rVV10 relaxation of a slab in our DFT code, 3 runs (48 to 118 atoms): 15 to 148 s each on 16 vCPUs (AMD EPYC).", "r²SCAN+rVV10 single point of a slab in our DFT code, 3 runs (48 to 118 atoms): 39 to 155 s each on 16 vCPUs (AMD EPYC)."]}